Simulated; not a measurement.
{"material": "Fm-3m GeTe(100) on F-43m CdSe(110)", "family": "junctions of semiconductors and insulators", "design": {"substrate": "CdSe F-43m", "film": "GeTe Fm-3m", "fit": 1}, "method": "One abrupt interface between two stoichiometric slabs in vacuum, at 0 K, with the film strained to the substrate. Indices are on the axes of each space group's standard setting. Each crystal was relaxed beforehand in r²SCAN+rVV10 in VASP. The learned potential PET-MAD ranked its faces and endings, and with D3 chose the arrangement, and but for magnetic metals and some other magnets set the film's thinning and inner displacements and each slab's far face, which DFT holds as they are. r²SCAN+rVV10 in our DFT code (PAW, 480 eV, dipole correction) relaxed up to 6 Å on each side of the interface, and the same atoms of each slab alone, for up to three pairs of endings. The values are those of the pair with the highest work of separation less the cost of its two cuts, which is the potential's less what the bare slabs gain in DFT. Band edges are those of the unstrained bulk crystals in HSE06, plus any spin–orbit shift from r²SCAN in VASP, lined up by the atoms' potentials in each slab's middle, and followed to the interface along any field there.", "check_against_measurements": {"summary": "The valence offsets were compared with published measurements on 103 pairs, whatever face was measured, and the conduction offsets on 40, many of them derived from measured gaps. They were 0.91 and 0.93 eV off (root mean square). Half of the valence offsets were within 0.38 eV, but 19 missed by over 1 eV, and the worst by 3.9 eV. Sorted afterwards, those with a face that is said to be made neutral by a partly filled plane, or with a warning of a field, did no better than predicting no change, and those with a gap of over 6 eV were about 1.2 eV off. The work and the dipole are unchecked. About a fifth of the library was added after this comparison: most of its magnets, ordered alloys and semimetals, every crystal of over 24 atoms, and those with Pr, Nd or a noble gas.", "properties": {"valence offset": {"bar": "missed, with a mean error in a change of 0.92 eV, against a bar of 0.35 and 1.76 for predicting no change", "least_change_taken_as_resolved": "0.95 eV"}, "conduction offset": {"bar": "missed, with a mean error in a change of 0.70 eV, against a bar of 0.35 and 1.42 for predicting no change", "least_change_taken_as_resolved": "0.95 eV"}}}, "known_limit": "Our DFT code often warns that a k-mesh, which is shifted off Γ, lacks the crystal's symmetry. For 107 bulk crystals with that warning, the HSE06 gaps were within 0.1 eV of VASP's. Its effect on the slabs is untested.", "warnings": ["Spin–orbit coupling may close or invert GeTe's gap, which these edges don't allow for, so they may be out by a few tenths of an eV.", "Nothing tests how far the two crystals would react in time, or whether this interface could be grown. Other faces, endings or oxygen contents can give very different values."], "caution": "Some of these results are doubtful; see the notes after them.", "substrate": {"formula": "CdSe", "space_group": "F-43m", "lattice_lengths_A": [6.111, 6.111, 6.111], "face": "(110)", "cells_in_the_ending": 1, "outer_planes_before_relaxing": "CdSe, CdSe at 2.2 Å", "on_the_relaxed_bare_face": "each element's outermost atom lies at a depth of 0.0 Å for Se and 0.7 Å for Cd", "hse06_gap_eV": 1.39, "r2scan_rvv10_gap_without_spin_orbit_coupling_eV": 1.01, "spin_orbit_coupling_included": true, "bare_ionisation_energy_eV": 6.18, "bare_electron_affinity_eV": 4.79}, "film": {"formula": "GeTe", "space_group": "Fm-3m", "lattice_lengths_A": [5.945, 5.945, 5.945], "face": "(100)", "cells_in_the_ending": 1, "outer_planes_before_relaxing": "GeTe, GeTe at 3.0 Å", "on_the_relaxed_bare_face": "each element's outermost atom lies at a depth of 0.0 Å for Te and 0.2 Å for Ge", "note": "The lattice lengths are the unstrained crystal's, and the bare levels the strained film's.", "hse06_gap_eV": 0.28, "r2scan_rvv10_gap_without_spin_orbit_coupling_eV": 0.12, "spin_orbit_coupling_included": true, "bare_ionisation_energy_eV": 4.26, "bare_electron_affinity_eV": 3.98}, "fit": "3 cells of GeTe(100) on 2 of CdSe(110), with [011] along [1-10], in 52.8 Å² and 92 atoms; the film is strained by +2.8% and −3.1% in the plane and +0.2% along its normal", "values": {"valence_offset_eV": 1.55, "conduction_offset_eV": 0.44, "work_of_separation_J_per_m2": 0.46, "shortest_distance_across_A": 2.75, "interface_dipole_eV": -0.37, "alignment": "a broken gap (type III), with the lower conduction edge in CdSe and the higher valence edge in GeTe"}, "standard_errors": {"valence_offset_eV": 0.2, "conduction_offset_eV": 0.2, "interface_dipole_eV": 0.2}, "definitions": {"valence_offset_eV": "The film's valence edge less the substrate's.", "conduction_offset_eV": "The film's conduction edge less the substrate's.", "work_of_separation_J_per_m2": "The energy to part the interface into two relaxed slabs, with the film still strained.", "shortest_distance_across_A": "The shortest distance between an atom of the substrate and one of the film.", "interface_dipole_eV": "How far joining raises the film's levels against the substrate's, from where a common vacuum level puts them.", "standard_errors": "Rough allowances for tied endings, a field in a slab, charge in r²SCAN's bands or a semimetal's gap on the k-mesh. They aren't statistical, and leave out the method's own error."}, "search": ["the learned potential PET-MAD, with D3's dispersion, relaxed 32 placings, and has a work of separation of 0.46 J/m² for this one", "CdSe ends, before relaxing and in one cell of its face, in CdSe, CdSe at 2.2 Å", "GeTe ends, before relaxing and in one cell of its face, in GeTe, GeTe at 3.0 Å"], "other_endings": [], "bonding": "shortest distance across 2.75 Å (Ge–Se, the film's atom first); contacts within 1.17 times their covalent radii and 0.7 Å of both atoms' shortest: Ge–Se 3.8 per nm² at 2.75–2.78 Å, Te–Cd 3.8 per nm² at 2.92–2.96 Å", "structure": {"cell_A": [[4.321, 0.0, 0.0], [0.0, 12.222, 0.0], [0.0, 0.0, 60.48]], "symbols": "Cd Se Cd Se Cd Se Cd Se Cd Se Cd Se Cd Se Cd Se Cd Se Cd Se Cd Se Cd Se Cd Se Cd Se Cd Se Cd Se Cd Se Cd Se Cd Se Cd Se Cd Se Cd Se Ge Te Ge Te Ge Te Ge Te Ge Te Ge Te Ge Te Ge Te Ge Te Ge Te Ge Te Ge Te Ge Te Ge Te Ge Te Ge Te Ge Te Ge Te Ge Te Ge Te Ge Te Ge Te Ge Te Ge Te", "substrate_atoms": 44, "positions_from_the_learned_potential_A": [[0.0, 0.48, 8.28], [2.17, 1.69, 7.55], [2.17, 3.07, 9.78], [0.0, 4.6, 9.95], [0.01, 0.04, 12.1], [2.16, 1.57, 12.01], [2.16, 3.06, 14.21], [0.0, 4.58, 14.21], [0.0, 0.0, 16.37], [2.16, 1.53, 16.37], [2.16, 3.06, 18.53], [0.0, 4.58, 18.53], [0.0, 0.0, 20.69], [2.16, 1.53, 20.69], [2.16, 3.06, 22.85], [0.0, 4.58, 22.85], [4.32, 0.15, 24.89], [2.16, 1.66, 25.1], [2.14, 3.05, 27.38], [4.3, 4.61, 27.4], [0.02, 11.94, 29.13], [2.19, 1.23, 29.32], [0.0, 6.59, 8.28], [2.17, 7.8, 7.55], [2.17, 9.18, 9.78], [0.0, 10.71, 9.95], [0.01, 6.15, 12.1], [2.16, 7.68, 12.01], [2.16, 9.17, 14.21], [0.0, 10.69, 14.21], [0.0, 6.11, 16.37], [2.16, 7.64, 16.37], [2.16, 9.17, 18.53], [0.0, 10.69, 18.53], [0.0, 6.11, 20.69], [2.16, 7.64, 20.69], [2.16, 9.17, 22.85], [0.0, 10.69, 22.85], [4.32, 5.97, 25.08], [2.16, 7.49, 24.93], [2.17, 9.21, 26.87], [0.01, 10.66, 26.88], [4.26, 6.52, 29.22], [2.12, 8.04, 29.24], [0.22, 10.79, 52.76], [2.06, 0.6, 52.93], [2.3, 0.6, 50.08], [4.24, 10.79, 49.97], [0.03, 10.79, 46.95], [2.19, 0.6, 46.95], [2.19, 0.6, 43.97], [0.03, 10.79, 43.97], [0.03, 10.79, 40.99], [2.19, 0.6, 40.99], [2.19, 0.6, 38.01], [0.03, 10.79, 38.01], [4.17, 10.79, 35.06], [2.29, 0.61, 35.04], [2.05, 0.72, 31.98], [0.18, 10.79, 31.81], [0.22, 6.71, 52.76], [2.06, 8.75, 52.93], [2.3, 8.75, 50.08], [4.24, 6.71, 49.97], [0.03, 6.71, 46.95], [2.19, 8.75, 46.95], [2.19, 8.75, 43.97], [0.03, 6.71, 43.97], [0.03, 6.71, 40.99], [2.19, 8.75, 40.99], [2.19, 8.75, 38.01], [0.03, 6.71, 38.01], [4.2, 6.75, 35.06], [2.29, 8.74, 35.03], [2.06, 8.75, 31.84], [0.16, 6.69, 32.15], [0.22, 2.64, 52.76], [2.06, 4.67, 52.93], [2.3, 4.68, 50.08], [4.24, 2.64, 49.97], [0.03, 2.64, 46.95], [2.19, 4.67, 46.95], [2.19, 4.67, 43.97], [0.03, 2.64, 43.97], [0.03, 2.64, 40.99], [2.19, 4.67, 40.99], [2.19, 4.67, 38.01], [0.03, 2.64, 38.01], [4.23, 2.6, 34.94], [2.3, 4.67, 35.0], [2.0, 4.66, 32.22], [0.13, 2.64, 32.13]], "relaxed_positions_A": [[0.0, 0.48, 8.28], [2.17, 1.69, 7.55], [2.17, 3.07, 9.78], [0.0, 4.6, 9.95], [0.01, 0.04, 12.1], [2.16, 1.57, 12.01], [2.16, 3.06, 14.21], [0.0, 4.58, 14.21], [0.0, 0.0, 16.37], [2.16, 1.53, 16.37], [2.16, 3.06, 18.53], [0.0, 4.58, 18.53], [0.0, 0.0, 20.69], [2.16, 1.53, 20.69], [2.16, 3.06, 22.85], [0.0, 4.58, 22.85], [4.31, 0.16, 24.9], [2.15, 1.66, 25.09], [2.14, 3.04, 27.4], [4.3, 4.61, 27.39], [0.03, 11.97, 29.14], [2.2, 1.24, 29.32], [0.0, 6.59, 8.28], [2.17, 7.8, 7.55], [2.17, 9.18, 9.78], [0.0, 10.71, 9.95], [0.01, 6.15, 12.1], [2.16, 7.68, 12.01], [2.16, 9.17, 14.21], [0.0, 10.69, 14.21], [0.0, 6.11, 16.37], [2.16, 7.64, 16.37], [2.16, 9.17, 18.53], [0.0, 10.69, 18.53], [0.0, 6.11, 20.69], [2.16, 7.64, 20.69], [2.16, 9.17, 22.85], [0.0, 10.69, 22.85], [4.32, 5.98, 25.09], [2.16, 7.5, 24.92], [2.17, 9.21, 26.89], [0.01, 10.66, 26.89], [4.27, 6.53, 29.2], [2.12, 8.03, 29.24], [0.3, 10.77, 52.73], [2.13, 0.59, 52.9], [2.38, 0.59, 50.05], [4.32, 10.78, 49.95], [0.11, 10.77, 46.92], [2.27, 0.59, 46.92], [2.27, 0.59, 43.94], [0.11, 10.77, 43.94], [0.11, 10.77, 40.96], [2.27, 0.59, 40.96], [2.27, 0.59, 37.98], [0.11, 10.77, 37.98], [4.2, 10.78, 35.06], [2.28, 0.58, 35.02], [2.04, 0.7, 32.05], [0.15, 10.77, 31.8], [0.3, 6.7, 52.73], [2.13, 8.73, 52.9], [2.38, 8.74, 50.05], [4.32, 6.7, 49.95], [0.11, 6.7, 46.92], [2.27, 8.74, 46.92], [2.27, 8.74, 43.94], [0.11, 6.7, 43.94], [0.11, 6.7, 40.96], [2.27, 8.74, 40.96], [2.27, 8.74, 37.98], [0.11, 6.7, 37.98], [4.2, 6.74, 35.05], [2.27, 8.75, 35.0], [2.07, 8.74, 31.89], [0.13, 6.67, 32.15], [0.3, 2.63, 52.73], [2.13, 4.66, 52.9], [2.38, 4.67, 50.05], [4.32, 2.63, 49.95], [0.11, 2.63, 46.92], [2.27, 4.66, 46.92], [2.27, 4.66, 43.94], [0.11, 2.63, 43.94], [0.11, 2.63, 40.96], [2.27, 4.66, 40.96], [2.27, 4.66, 37.98], [0.11, 2.63, 37.98], [4.23, 2.6, 34.91], [2.28, 4.66, 35.0], [2.01, 4.66, 32.25], [0.1, 2.65, 32.12]], "largest_force_eV_per_A": 0.028}, "notes_on_the_results": {"warnings": ["In r²SCAN's narrower gaps the two crystals' bands overlap, so charge that passes between them may make the offsets too small."]}, "run_times": ["structure search with the learned potential PET-MAD and D3 (92 atoms): 171 s on 16 vCPUs (AMD EPYC).", "r²SCAN+rVV10 potentials and edges of a bulk crystal in our DFT code, 2 runs (2 atoms): 3 to 6 s each on 16 vCPUs (AMD EPYC, Intel Xeon).", "HSE06 band edges of a bulk crystal in our DFT code, 2 runs (2 atoms): 5 to 11 s each on 16 vCPUs (AMD EPYC, Intel Xeon).", "r²SCAN+rVV10 relaxation of a slab in our DFT code, 3 runs (44 to 92 atoms): 52 to 284 s each on 16 vCPUs (AMD EPYC, Intel Xeon).", "r²SCAN+rVV10 single point of a slab in our DFT code, 3 runs (44 to 92 atoms): 33 to 200 s each on 16 vCPUs (AMD EPYC)."]}